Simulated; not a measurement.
{"film": "amorphous InGaZnO₄ of low density (5.24 g/cm³)", "defect": "an added N₂ molecule", "method": "Plane-wave PAW DFT in our DFT code, at the one k-point (¼, ¼, ¼) and at the film's own fixed lattice. r²SCAN found the structures, with the middle of a smooth cutoff at 330 eV in the searches and then at 540 eV. HSE06, DD-PBE0 and HISS are single points at those structures, at 510 eV. DD-PBE0 has 1/ε∞ = 0.307 of exact exchange, by the film's calculated ε∞, and HISS is a double range-separated hybrid. An even number of electrons was relaxed without spin, and then tested for a lower magnetic state in r²SCAN, but not in the hybrids. \"HSE06, relaxed\" is no single point, but has each structure converged again in HSE06. At each charge DFT relaxed starting structures about the site. Where a first round of those gave a form of the wanted sort, with an even number of electrons, a learned potential proposed more. The lowest form of that sort was taken, which needn't be the lowest in the cell. Where hops were searched, it then settled, step by step, into any lower minimum that it reaches with its charge kept, either over less than 0.2 eV or, if that minimum is no hop away, by a way no higher than its lowest hop. The film wasn't annealed about it. Only whole, neutral N₂ was searched. The first starts lay within about 3.5 Å of the chosen O, and were followed wherever they relaxed to. No dispersion correction was added, which would lower a molecule's energy in the film. Its turning and rattling are treated as harmonic vibrations, which is crude in a wide void. A hop moves the defect by over 1.5 Å, or changes which anions are bonded to each other. It keeps its charge all the way, and in r²SCAN has a barrier back of at least 0.15 eV. Ways on which the charge leaves for a band weren't aimed at, and don't count. A hop may only cross the void that it's in, and leaving that can take several times as much, so the lowest doesn't show how mobile it is. It starts beside its cell's widest void, so the barriers to leaving that are probably higher than those between narrower places. A hop's barrier is r²SCAN's highest saddle over the start, with no zero-point energy or correction for images. Where it has several, those within 0.1 eV of that one were tested too, and some lower ones, as where its prefactor is large. Its rate adds the waiting time over any of them that lengthens the wait by a quarter or more in some method. An untested one may still be the slowest. A rate is along that one way, and counts no time in any minimum but the start. A hop's end may fall further. A single hop may be undone, so these aren't the activation energies of diffusion. Rates are from harmonic transition-state theory with quantum modes and no thermal expansion, times Skodje and Truhlar's tunnelling factor for a parabolic barrier. A prefactor is one saddle's rate divided by exp(−barrier/kT), so it includes the zero-point energy, which the barrier leaves out. Every method's rate has r²SCAN's prefactor, in which any other mode within 15 cm⁻¹ of zero counts as 15. A hop is a site's lowest of its sort in r²SCAN, even where the defect would sooner ionise. A site has no value where none of that sort was converged, and may have none where its search suggests a lower one, so those that have one needn't be typical. Nor has it one in a method in which the hop is shallow, with a filled level at its start or a counted saddle over the conduction edge or within 0.3 eV of it. Of a site's hops that end with the same sort of bonds among anions, only the lowest counts, and none does where a lower way was left unjoined. Two sites that lead to one form and hop count once. Each quantity is over the sites that have it in all the methods shown, if there are at least four, and a method that lacks over a fifth of its sites isn't shown. Any groups are by the metals about the defect's anion at the start.", "film's_making": "The film is modelled by 8 cubic, periodic and stoichiometric cells of 168 atoms, with no surface and no hydrogen of their own. A learned potential cooled each from a melt, at 10 K/ps from 1,900 to 700 K, in a swollen box that it then released, which left it less dense, with wider voids. r²SCAN relaxed the cells to zero pressure, though a cube keeps a shear stress of about 1 GPa, and aged them: it put a vacancy (neutral, and +2) or a proton at each O, or a hydride beside each metal atom, relaxed, undid that and relaxed again, and kept any form that was over 0.04 eV lower with no O–O or metal–metal bond. A wider search can still find lower ones. A sputtered or ALD film isn't made so, and its structure may differ.", "known_errors": {"hops": "At 14 sites of seven such defects in two compositions, r²SCAN's search was repeated with about twice the starts and paths. Two, of F and Cl in an O's place, found lower starts and hadn't ended. Of the others' 14 lowest barriers, eight stayed within 0.05 eV, and six fell, by 3 to 23%, so a lower hop is often missed. Converged again in cells four times as large, in r²SCAN at the lower cutoff, 13 barriers moved by 0.06 eV (root mean square; 4% of their mean), and one of them by about 20%. Another, which moves 26 atoms, didn't converge there. At the same structures, 94 r²SCAN barriers, none of them O₂'s, differed in VASP by 0.05 eV (root mean square; 4% of their mean), and the oxide ion's by 9%. Against the RPA at the same structures, 131 barriers of F, Cl, N₂ and the oxide ion differed by 8% in r²SCAN, 4% in HSE06, 5% in DD-PBE0 and 14% in HISS (root mean squares, over their mean of 1.3 eV). These defects' prefactors weren't tested, and nor was the harmonic approximation."}, "lab_check": {"hops": "We know of no measured barrier or rate that is surely this defect's, so these values are unchecked."}, "density_g/cm³": 5.24, "sites": "8 in 8 cells, each an O that was chosen beside its cell's widest void", "sites_at_which_a_hop_was_found,_by_charge": {"0": 7}, "the barrier of the lowest hop found at charge 0 (N₂ moves to another place), in eV": {"sites": 6, "mean": {"r²SCAN": 1.69, "HSE06": 1.84, "DD-PBE0": 1.83, "HISS": 1.87, "HSE06, relaxed": 1.84}, "standard_deviation": {"r²SCAN": 1.31, "HSE06": 1.39, "DD-PBE0": 1.41, "HISS": 1.48, "HSE06, relaxed": 1.39}, "least": {"r²SCAN": 0.32, "HSE06": 0.41, "DD-PBE0": 0.38, "HISS": 0.33, "HSE06, relaxed": 0.41}, "most": {"r²SCAN": 3.4, "HSE06": 3.62, "DD-PBE0": 3.64, "HISS": 3.78, "HSE06, relaxed": 3.61}, "note": "Those that have it needn't be typical."}, "log10 of the rate per second of the lowest hop found at charge 0 (N₂ moves to another place), at 100 °C": {"sites": 6, "mean": {"r²SCAN": -11.2, "HSE06": -13.2, "DD-PBE0": -13.0, "HISS": -13.6, "HSE06, relaxed": -13.2}, "standard_deviation": {"r²SCAN": 17.3, "HSE06": 18.4, "DD-PBE0": 18.6, "HISS": 19.6, "HSE06, relaxed": 18.3}}, "log10 of the rate per second of the lowest hop found at charge 0 (N₂ moves to another place), at 250 °C": {"sites": 6, "mean": {"r²SCAN": -4.7, "HSE06": -6.1, "DD-PBE0": -5.9, "HISS": -6.4, "HSE06, relaxed": -6.1}, "standard_deviation": {"r²SCAN": 12.2, "HSE06": 13.0, "DD-PBE0": 13.2, "HISS": 13.9, "HSE06, relaxed": 13.0}}, "log10 of the rate per second of the lowest hop found at charge 0 (N₂ moves to another place), at 400 °C": {"sites": 6, "mean": {"r²SCAN": -1.0, "HSE06": -2.1, "DD-PBE0": -2.0, "HISS": -2.4, "HSE06, relaxed": -2.1}, "standard_deviation": {"r²SCAN": 9.4, "HSE06": 10.1, "DD-PBE0": 10.2, "HISS": 10.7, "HSE06, relaxed": 10.0}}}